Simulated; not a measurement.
{"formula": "CdRh2S4", "space_group": "Fd-3m", "property": "Bader charges", "method": {"name": "r²SCAN, with Bader's analysis of the density", "program": "our DFT code", "known_error": "In our tests on over 100 crystals, our DFT code's and VASP's mean charges of an element differed by 0.01 e in the median, and by about 0.3 e at most, in perchlorates, where our DFT code's match a calculation with all the electrons."}, "notes": ["A Bader charge is not an oxidation state: in a salt it's usually smaller, and in an alloy it also counts how the atoms share the space.", "Our own script averages the atoms' charges, and gives any maximum of the density on a bond between two like atoms of a non-metal or metalloid to those atoms."], "structure": {"origin_choice": 2, "cell": {"a": 10.201}, "sites": [["Cd", "8a", 0.125, 0.125, 0.125], ["Rh", "16d", 0.5, 0.5, 0.5], ["S", "32e", 0.2677, 0.2677, 0.2677]], "relaxed_in": "r²SCAN", "starting_structure": "a guess, made by putting other elements into a structure that a learned potential had relaxed, and scaling its cell"}, "values": {"mean_charges_e": {"Cd": 0.9, "Rh": 0.64, "S": -0.54}, "mean_basin_volumes_Å3": {"Cd": 20.7, "Rh": 14.3, "S": 20.8}}, "ground_state": {"method": "r²SCAN", "program": "our DFT code", "energy_above_hull_meV_per_atom": 0, "magnetic_order": "none"}, "notes_on_the_results": {"notes": ["The remaining notes are on the crystal's structure and ground state.", "At its size, the gap in r²SCAN is typically 20 to 40% too narrow, by our tests, and can be under half the real one."]}, "run_times": {"this_property": ["Our DFT code, r²SCAN single point with Bader charges (14 atoms, 5×5×5 k-mesh): 17 s on 4 vCPUs (AMD EPYC)."]}}